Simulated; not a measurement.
{"property": "ideal shear strength", "host": "IrAl3", "host_structure": "Na3As-type", "load": "shear on (0 1 -1 0) along [2 -1 -1 0]", "series": ["Ideal strengths of Na3As-type IrAl3", "The ideal strength of Na3As-type crystals in shear on (0 1 -1 0) along [2 -1 -1 0]"], "definition": "The crystal's (0 1 -1 0) planes, whose normal is z, are sheared evenly towards [2 -1 -1 0], which is x, with its atoms and the other five stresses relaxed. The ideal strength is the first peak of the true stress against the engineering strain, along a path that keeps the cell's periodicity and the symmetry that the load leaves. It is an upper bound for a crystal with no defects, and real ones usually fail far below it.", "method": "r²SCAN, PBEsol and RPBE each relaxed the crystal and followed its own path, in VASP 6.6.1 (a patched build), in a cell of 8 atoms with 1,029 k-points and Methfessel–Paxton smearing of 0.2 eV. All values are from plane waves to 600 eV and the PAW datasets Ir_sv_GW and Al. Stresses were corrected for the basis's Pulay stress. An optimiser of ours relaxed whatever the load's symmetry leaves free, until what was left should change the stress by about 1% or 0.02 GPa, though a point, even the peak, can be some 6% high where the crystal is about to give way. The highest point was then nudged, within that symmetry, and relaxed again more tightly. A fall of under 2% or 0.12 GPa isn't counted as a peak. The peak is the highest calculated point, so its strain can be off by half a step, and its stress can be about 2% low. The runs had no spin, and at the highest stress a start from parallel moments found no lower state. r²SCAN's path was tested near its highest stress, and further back if it was unstable there. The test took the phonons by finite displacements (Phonopy), at the 2 wavevectors of a supercell of 16 atoms with 160 k-points, and long waves in every direction from the elastic constants under that stress. It misses instabilities at other wavevectors, and any that has healed by that strain. Wavevectors are in the conventional cell's reciprocal vectors. There is no spin–orbit coupling, zero-point motion or temperature.", "known_errors": "On the cases calculated so far, the main method missed its check against published measurements, most of them taken from abstracts or at second hand: a crystal's lowest limit in shear differed from the stress at an indenter's first pop-in by 38% (1.9 GPa) at the median of 22 crystals, and was the higher in 12, and the order was right in 83% of the pairs whose measurements differ by over 30%. In a sample of cases, a finer k-mesh with less smearing moved most peaks by under 1%, but several metals' by up to 7%. Where a curve pauses, the mesh can also decide whether that pause counts as the first peak, and so change the value severalfold. Single points in a second code, our DFT code, on the same structures gave most peak stresses within 2%, and all over 1 GPa within 6%. A metal's first slope is less certain than its peak. ", "peak_stress_GPa": {"r2SCAN": 11.5, "PBEsol": 8.4, "RPBE": 7.35}, "agreement": "The methods span 4.15 GPa, or 46% of their mean size.", "strain_at_the_peak_percent": {"r2SCAN": 21.9, "PBEsol": 19.7, "RPBE": 19.2}, "how_the_path_ends": {"r2SCAN": "The stress falls steeply or the crystal gives way between the peak and a strain of 22.3%.", "PBEsol": "The stress falls steeply or the crystal gives way between the peak and a strain of 20.1%.", "RPBE": "The stress falls steeply or the crystal gives way between the peak and a strain of 19.7%."}, "earlier_instability": "In r²SCAN no tested phonon or long wave is clearly unstable at a strain of 21.0%, where the stress is 98% of its highest.", "peak_stress_over_modulus_under_this_load_r2SCAN": 0.3, "unstrained_crystal": {"space_group": "P6_3/mmc (194)", "conventional_cell_to_which_the_indices_refer": {"r2SCAN": {"a_ang": 4.267, "c_ang": 7.737, "gamma": 120.0}, "PBEsol": {"a_ang": 4.269, "c_ang": 7.735, "gamma": 120.0}, "RPBE": {"a_ang": 4.319, "c_ang": 7.83, "gamma": 120.0}}, "modulus_under_this_load_from_the_elastic_constants_r2SCAN_GPa": 38, "the_same_from_a_parabola_through_the_path's_first_three_points_r2SCAN_GPa": 34, "structure_r2SCAN": {"cell_ang": [[4.267, 0.0, 0.0], [-2.134, 0.0, 3.696], [0.0, -7.737, 0.0]], "atoms_ang": ["Ir 0.000 -1.934 2.464", "Ir 2.134 -5.803 1.232", "Al 0.000 -1.934 0.000", "Al 0.000 -5.803 0.000", "Al 0.000 -4.486 2.464", "Al 2.134 -0.618 1.232", "Al 2.134 -3.251 1.232", "Al 0.000 -7.119 2.464"]}}, "path_r2SCAN": {"columns": ["strain_percent", "stress_GPa", "energy_meV_per_atom", "volume_change_percent", "strain_along_z_percent", "the_Ir–Al_bond_that_stretches_most_ang"], "rows": ["0.0 | 0.0 | 0.0 | 0.0 | 0.0 | 2.793", "1.4 | 0.53 | 0.4 | 0.0 | 0.0 | 2.819", "3.5 | 1.57 | 2.4 | 0.1 | 0.1 | 2.859", "7.0 | 3.64 | 11.0 | 0.4 | 0.1 | 2.937", "10.5 | 5.36 | 25.8 | 0.9 | -0.3 | 3.047", "14.0 | 7.47 | 46.8 | 1.6 | -0.5 | 3.149", "17.5 | 9.5 | 74.9 | 2.4 | -0.6 | 3.254", "21.0 | 11.2 | 109.2 | 3.3 | -0.6 | 3.359", "21.9 | 11.5 | 118.4 | 3.6 | -0.6 | 3.389"]}, "tests_of_stability_r2SCAN": {"columns": ["strain_percent", "lowest_phonon", "stiffness_of_the_softest_long_wave_GPa"], "rows": ["21.0 | 1.38 THz at q = (0, 0, 0.5) | 0.7"]}, "path_PBEsol_strain_percent_and_stress_GPa": "0.0 0.0; 1.4 0.37; 3.5 1.08; 7.0 2.61; 10.5 3.9; 14.0 5.71; 17.5 7.59; 19.2 8.39; 19.7 8.4", "path_RPBE_strain_percent_and_stress_GPa": "0.0 0.0; 1.4 0.3; 3.5 0.89; 7.0 2.2; 10.5 3.31; 14.0 5.01; 17.5 6.77; 19.2 7.35", "at_the_highest_stress_r2SCAN": {"space_group": "P2_1/m (11)", "stresses_xx_yy_zz_yz_xz_xy_GPa_tension_positive": [0.0, -0.02, -0.01, 0.0, 11.5, 0.0], "bonds_in_the_cell_with_their_lengths_unstrained_and_here_ang": ["4 Ir–Al: 2.79 to 3.39", "4 Al–Al: 2.79 to 2.97", "2 Al–Al: 2.76 to 2.93", "2 Ir–Al: 2.46 to 2.61", "4 Al–Al: 2.79 to 2.95", "2 Ir–Al: 2.46 to 2.58", "2 Al–Al: 2.63 to 2.74", "4 more sets", "2 Al–Al: 2.76 to 2.68", "4 Ir–Al: 2.79 to 2.69", "4 Ir–Al: 2.79 to 2.55"], "structure": {"cell_ang": [[4.438, 0.0, 0.0], [-1.41, 0.0, 3.672], [0.0, -7.755, 0.0]], "atoms_ang": ["Ir 0.889 -1.939 2.560", "Ir 2.139 -5.816 1.112", "Al 0.165 -1.939 0.057", "Al -0.165 -5.816 -0.057", "Al 0.482 -4.447 2.480", "Al 2.545 -0.570 1.193", "Al 2.545 -3.308 1.193", "Al 0.482 -7.186 2.480"]}}, "run_times": ["r²SCAN relaxation of the crystal, in VASP (8 atoms): 430 s on 32 vCPUs (AMD EPYC).", "r²SCAN relaxations along the path, in VASP, 4 runs (8 atoms): 644 to 1,536 s each on 32 vCPUs (AMD EPYC, Intel Xeon).", "r²SCAN single point at the peak, and a trial of moments, in VASP (8 atoms): 423 s on 32 vCPUs (AMD EPYC).", "r²SCAN phonons and stiffness of the unstrained crystal, in VASP (32 atoms): 3,572 s on 32 vCPUs (AMD EPYC).", "r²SCAN phonons and stiffness of the strained crystal, in VASP (16 atoms): 5,015 s on 32 vCPUs (AMD EPYC).", "PBEsol relaxation of the crystal, in VASP (8 atoms): 64 s on 32 vCPUs (AMD EPYC).", "PBEsol relaxations along the path, in VASP, 2 runs (8 atoms): 456 to 1,386 s each on 32 vCPUs (AMD EPYC).", "RPBE relaxation of the crystal, in VASP (8 atoms): 75 s on 32 vCPUs (AMD EPYC).", "RPBE relaxations along the path, in VASP, 2 runs (8 atoms): 727 to 1,406 s each on 32 vCPUs (AMD EPYC, Intel Xeon)."]}